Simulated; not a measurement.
{"property": "nucleation of a metal on a surface: a small cluster, flat against heaped", "metal": "Ta", "atoms": 2, "substrate": "monolayer h-BN", "series": ["Ta clusters on monolayer h-BN, by the number of atoms", "Clusters of 2 atoms on monolayer h-BN, by the metal", "Clusters of 2 Ta atoms, by the substrate"], "slab": "It's one free-standing layer. Its cell has 50 atoms.", "method": "Plane-wave PAW DFT, with a dipole correction, a 2×2 k-mesh and 0.03 eV of Gaussian smearing, from which the energies are extrapolated to none. r²SCAN+rVV10 (cutoff 510 eV) chose the structures. PBEsol (510 eV) and rev-vdW-DF2 (510 eV) relaxed those again wherever they give a value, with no wider search. Each of these has its own lattice constant. HSE06+D3(BJ) (510 eV) gives single points on r²SCAN+rVV10's structures. In the DFT code each final energy had a search for lower electronic states with collinear spins, which doesn't try every magnetic order. There is no spin–orbit, zero-point or thermal term, and no vibrations were calculated. The free atom is in each method's lowest state, which needn't be the real atom's.", "search": "The learned potentials PET-MAD-S v1.6.0 and PET-OMat-S v1.0.0 (with D3) and a third one relaxed 350 random, grown and altered starts, and any that split or came within 4.3 Å of its periodic image was dropped. r²SCAN+rVV10 at 450 eV on a 1×1 k-mesh shifted off Γ began to relax 15 of their low structures, and went on with 9, of which 2 had the full settings. A potential also chose some of the relaxations' steps, but every structure here ends on DFT's own forces (at most 0.06 eV/Å, or 0.08 in the other relaxed methods). In PBEsol the lone adatom is a lower one, at another site or spin than the one that is printed, from a separate search for its diffusion in the same cell. The clusters had no such search, so that is left out of the agreement on the binding's sign.", "definitions": "A cluster is heaped if an atom sits on top of others, or stands over 1.2 Å above one and clearly further from the slab, so an upright one counts. Any other is called flat, and can be tilted, puckered or even three-dimensional. Either may be a saddle. One under which a bond of the slab has parted counts apart, as reacted. Reactions, alloying and defects weren't searched for. But for their difference, the energies are of the lower of flat and heaped, and a positive binding is a gain.", "known_errors": "This method missed our own marks against measurements. In r²SCAN+rVV10, dimers' binding on metals had a median error of 47% (0.09 eV; always guessing the measured median gives 34%), too strong in 6 of 14, with the right sign in 10 of 11 changes over 0.1 eV. Lone atoms' binding, nearly all on metals, had a median error of 26% (0.53 eV; always guessing the measured median gives 15%), too strong in 21 of 26, with the right sign in 48 of 62 changes over 0.1 eV. Whether the flat cluster of six is the lower gave the observed wetting in 50 of 59 pairs, and wrongly said 'wets' in 9 and 'does not wet' in 0, while guessing that metals alone are wetted gets 50. No nitride, silica or passivated face was among these. A search of twice the effort from another seed, on 25 random pairs of this sort, ended over 0.1 eV lower for 8 of 129 structures and as much higher for 1 (by at most 1.2 eV, or 11% of that one's binding against free atoms). It found 6 forms that the first hadn't, and missed 3. With a denser mesh (and a metal one layer thicker) or a wider sheet, the binding per atom of 12 clusters of four against free atoms moved by at most 0.09 eV (2%). Heaped less flat moved by at most 0.11 eV (10% of its mean size), but for one case whose new search missed the lowest heap, by 2.0 eV.", "energies_eV": {"binding per atom, against lone adatoms": {"r²SCAN+rVV10": 2.09, "PBEsol": 2.42, "rev-vdW-DF2": 2.41, "HSE06+D3(BJ)": 2.03}, "binding of the last atom, against a lone adatom": {"r²SCAN+rVV10": 4.19, "PBEsol": 4.84, "rev-vdW-DF2": 4.81, "HSE06+D3(BJ)": 4.06}, "energy per atom over the bulk metal": {"r²SCAN+rVV10": 5.41, "PBEsol": 5.39, "rev-vdW-DF2": 5.16}, "binding per atom, against free atoms": {"r²SCAN+rVV10": 2.9, "PBEsol": 3.54, "rev-vdW-DF2": 3.1, "HSE06+D3(BJ)": 2.67}}, "agreement_on_the_sign": {"binding per atom, against lone adatoms": "all 3 methods agree"}, "forms_not_found": {"heaped": "Of the heaped structures that r²SCAN+rVV10 followed, 7 became flat."}, "structures_in_r²SCAN+rVV10": {"surface_cell_ang": [[12.5, 0.0], [6.25, 10.82]], "flat": {"shape": "a line", "raised_atoms": 0, "distances_between_neighbours_ang": [2.26], "each_atom's_nearest_in_the_slab_ang": ["N 2.29, B 2.42", "N 2.29, B 2.43"], "heights_over_the_clean_slab's_highest_atom_but_H_ang": [2.51, 2.51], "largest_move_of_a_slab_atom_but_H_ang": 0.46, "bader_charge_e": 0.58, "atoms'_Hirshfeld_moments_muB": [-1.2, 1.2], "moment_of_the_cell_muB": 0.0, "highest_filled_and_lowest_empty_level_on_the_mesh_from_the_vacuum_eV": [-3.8, -2.42], "binding_within_the_cluster_lifted_off_and_frozen_eV": 3.97, "binding_of_that_frozen_cluster_to_the_slab_eV": 1.82, "distance_to_its_periodic_image_ang": 10.2, "atoms_from_its_middle_ang": ["Ta -1.13 -0.01 0.00", "Ta 1.13 0.01 0.00"], "nearest_slab_atoms_ang": ["N 1.27 0.14 -2.28", "N -1.28 0.14 -2.28", "B 0.00 -0.62 -2.05", "B -2.52 -0.60 -2.42", "B 2.52 -0.60 -2.42", "B 1.25 1.59 -2.42", "B -1.25 1.59 -2.42", "N 0.00 -2.05 -2.43"]}}, "states_in_HSE06+D3(BJ)": {"flat": {"moment_of_the_cell_muB": 0.0, "highest_filled_and_lowest_empty_level_on_the_mesh_from_the_vacuum_eV": [-3.98, -2.3]}, "clean slab": {"band_edges_from_the_vacuum_on_a_3x3_mesh_through_Gamma_eV": [-6.57, -0.9]}}, "lone_adatom": {"binding_against_the_free_atom_eV": {"r²SCAN+rVV10": 0.8, "PBEsol": 1.12, "rev-vdW-DF2": 0.69, "HSE06+D3(BJ)": 0.64}, "in_r²SCAN+rVV10": {"each_atom's_nearest_in_the_slab_ang": ["N 2.29"], "heights_over_the_clean_slab's_highest_atom_but_H_ang": [2.35], "largest_move_of_a_slab_atom_but_H_ang": 0.08, "bader_charge_e": 0.27, "atoms'_Hirshfeld_moments_muB": [4.2], "moment_of_the_cell_muB": 5.0, "highest_filled_and_lowest_empty_level_on_the_mesh_from_the_vacuum_eV": [-3.36, -2.11]}}, "free_atom's_unpaired_electrons": {"r²SCAN+rVV10": 3.0, "PBEsol": 3.0, "rev-vdW-DF2": 3.0, "HSE06+D3(BJ)": 3.0}, "bulk_metal_cohesive_energy_eV": {"r²SCAN+rVV10": 8.3, "PBEsol": 8.93, "rev-vdW-DF2": 8.26}, "clean_slab_in_r²SCAN+rVV10": {"band_edges_from_the_vacuum_on_a_3x3_mesh_through_Gamma_eV": [-6.04, -0.84]}, "run_times": ["relaxations with a learned potential, and not DFT, 5 runs (51 to 52 atoms): 1 to 10 s each on one shared H100.", "search for a cluster's structures on the learned potential PET-MAD-S v1.6.0, 2 runs (51 to 52 atoms): 74 to 170 s each on 8 vCPUs (Intel Xeon).", "search for a cluster's structures on the learned potential PET-OMat-S v1.0.0, 2 runs (51 to 52 atoms): 72 to 144 s each on 8 vCPUs (Intel Xeon).", "r²SCAN+rVV10 points of a first look at a cluster, in the DFT code, 9 runs (51 to 52 atoms): 81 to 278 s each on 8 vCPUs (AMD EPYC, Intel Xeon).", "r²SCAN+rVV10 points of a first look at a cluster (first steps chosen on PET-MAD-S v1.6.0, corrected to them), in the DFT code, 5 runs (51 to 52 atoms): 81 to 565 s each on 8 vCPUs (AMD EPYC, Intel Xeon).", "r²SCAN+rVV10 points of a first look at a cluster (first steps chosen on PET-OMat-S v1.0.0, corrected to them), in the DFT code, 9 runs (51 to 52 atoms): 99 to 604 s each on 8 vCPUs (AMD EPYC, Intel Xeon).", "r²SCAN+rVV10 points that relax a cluster (first steps chosen on PET-MAD-S v1.6.0, corrected to them), in the DFT code, 5 runs (51 to 52 atoms): 58 to 316 s each on 8 vCPUs (AMD EPYC, AMD EPYC 9755, Intel Xeon).", "r²SCAN+rVV10 points that relax a cluster (first steps chosen on PET-OMat-S v1.0.0, corrected to them), in the DFT code, 5 runs (52 atoms): 355 to 1,533 s each on 8 vCPUs (AMD EPYC, Intel Xeon).", "r²SCAN+rVV10 points that relax a cluster, in the DFT code, 3 runs (51 to 52 atoms): 246 to 562 s each on 8 vCPUs (AMD EPYC, Intel Xeon).", "r²SCAN+rVV10 points that relax a cluster, with the search for lower states (first steps chosen on PET-MAD-S v1.6.0, corrected to them), in the DFT code, 3 runs (51 to 52 atoms): 211 to 628 s each on 16 vCPUs (AMD EPYC, Intel Xeon, Intel Xeon 6975P-C).", "PBEsol points that relax a cluster, with the search for lower states (first steps chosen on PET-MAD-S v1.6.0, corrected to them), in the DFT code (52 atoms): 163 s on 16 vCPUs (Intel Xeon).", "rev-vdW-DF2 points that relax a cluster, with the search for lower states (first steps chosen on PET-MAD-S v1.6.0, corrected to them), in the DFT code (52 atoms): 138 s on 16 vCPUs (AMD EPYC).", "HSE06+D3(BJ) single point of a cluster on its slab, with the search for lower states, in the DFT code, 2 runs (51 to 52 atoms): 449 to 923 s each on 32 vCPUs (AMD EPYC 9755, Intel Xeon).", "r²SCAN+rVV10 single points of a cluster lifted off its slab, with the search for lower states, in the DFT code (2 atoms): 153 s on 8 vCPUs (AMD EPYC 9755).", "r²SCAN+rVV10 scan of a sheet's lattice constant in the DFT code (2 atoms): 7 s on 8 vCPUs (AMD EPYC).", "r²SCAN+rVV10 relaxation of a clean slab (50 atoms): 45 s on 16 vCPUs (AMD EPYC).", "test of whether clusters break a slab's bonds, on the learned potential PET-MAD-S v1.6.0 (54 atoms): 114 s on 4 vCPUs (AMD EPYC).", "test of whether clusters break a slab's bonds, on the learned potential PET-OMat-S v1.0.0 (54 atoms): 107 s on 4 vCPUs (AMD EPYC).", "drawing of a cluster's random starts, 14 runs (51 to 56 atoms): 2 to 3 s each on 4 vCPUs (AMD EPYC, Intel Xeon).", "r²SCAN+rVV10 points that relax a cluster, with the search for lower states, in the DFT code (51 atoms): 182 s on 16 vCPUs (AMD EPYC).", "PBEsol scan of a sheet's lattice constant in the DFT code (2 atoms): 7 s on 8 vCPUs (AMD EPYC).", "PBEsol relaxation of a clean slab, 2 runs (50 atoms): 6 to 28 s each on 16 vCPUs (AMD EPYC).", "PBEsol points that relax a cluster, with the search for lower states, in the DFT code (51 atoms): 199 s on 16 vCPUs (Intel Xeon 6975P-C).", "rev-vdW-DF2 scan of a sheet's lattice constant in the DFT code (2 atoms): 8 s on 8 vCPUs (AMD EPYC).", "rev-vdW-DF2 relaxation of a clean slab, 2 runs (50 atoms): 8 to 46 s each on 16 vCPUs (AMD EPYC).", "rev-vdW-DF2 points that relax a cluster, with the search for lower states, in the DFT code (51 atoms): 387 s on 16 vCPUs (Intel Xeon).", "r²SCAN+rVV10 single point of a clean slab, with the search for lower states, in the DFT code (50 atoms): 43 s on 16 vCPUs (AMD EPYC).", "r²SCAN+rVV10 states of a free atom in the DFT code (1 atoms): 64 s on 8 vCPUs (AMD EPYC).", "r²SCAN+rVV10 relaxation of a bulk metal in the DFT code (1 atoms): 15 s on 8 vCPUs (AMD EPYC).", "r²SCAN+rVV10 single point of a clean slab, for its band edges, in the DFT code (50 atoms): 10 s on one H200.", "PBEsol single point of a clean slab, with the search for lower states, in the DFT code (50 atoms): 32 s on 16 vCPUs (AMD EPYC).", "PBEsol states of a free atom in the DFT code (1 atoms): 22 s on 8 vCPUs (AMD EPYC).", "PBEsol relaxation of a bulk metal in the DFT code (1 atoms): 12 s on 8 vCPUs (AMD EPYC).", "rev-vdW-DF2 single point of a clean slab, with the search for lower states, in the DFT code (50 atoms): 36 s on 16 vCPUs (AMD EPYC).", "rev-vdW-DF2 states of a free atom in the DFT code (1 atoms): 44 s on 8 vCPUs (AMD EPYC).", "rev-vdW-DF2 relaxation of a bulk metal in the DFT code (1 atoms): 13 s on 8 vCPUs (AMD EPYC).", "HSE06+D3(BJ) single point of a clean slab, with the search for lower states, in the DFT code (50 atoms): 21 s on one H100.", "HSE06+D3(BJ) states of a free atom in the DFT code (1 atoms): 63 s on 8 vCPUs (AMD EPYC).", "HSE06+D3(BJ) single point of a clean slab, for its band edges, in the DFT code (50 atoms): 11 s on one H200."]}